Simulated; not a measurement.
{"material": "Pnma LaLuO₃(001) on R-3m NaHF₂(01-12)", "family": "junctions of semiconductors and insulators", "design": {"substrate": "NaHF2", "film": "LaLuO3", "fit": 1}, "method": "One abrupt interface between two stoichiometric slabs in vacuum, at 0 K, with the film strained to the substrate. Indices are on the axes of each space group's standard setting. Each crystal was relaxed beforehand in r²SCAN+rVV10 in VASP. The learned potential PET-MAD ranked its faces and endings, and with D3 chose the arrangement, and but for magnetic metals and some other magnets set the film's thinning and inner displacements and each slab's far face, which DFT holds as they are. r²SCAN+rVV10 in our DFT code (PAW, 480 eV, dipole correction) relaxed up to 6 Å on each side of the interface, and the same atoms of each slab alone, for up to three pairs of endings. The values are those of the pair with the highest work of separation less the cost of its two cuts, which is the potential's less what the bare slabs gain in DFT. Band edges are those of the unstrained bulk crystals in HSE06, plus any spin–orbit shift from r²SCAN in VASP, lined up by the atoms' potentials in each slab's middle, and followed to the interface along any field there.", "check_against_measurements": {"summary": "The valence offsets were compared with published measurements on 103 pairs, whatever face was measured, and the conduction offsets on 40, many of them derived from measured gaps. They were 0.91 and 0.93 eV off (root mean square). Half of the valence offsets were within 0.38 eV, but 19 missed by over 1 eV, and the worst by 3.9 eV. Sorted afterwards, those with a face that is said to be made neutral by a partly filled plane, or with a warning of a field, did no better than predicting no change, and those with a gap of over 6 eV were about 1.2 eV off. The work and the dipole are unchecked. About a fifth of the library was added after this comparison: most of its magnets, ordered alloys and semimetals, every crystal of over 24 atoms, and those with Pr, Nd or a noble gas.", "properties": {"valence offset": {"bar": "missed, with a mean error in a change of 0.92 eV, against a bar of 0.35 and 1.76 for predicting no change", "least_change_taken_as_resolved": "0.95 eV"}, "conduction offset": {"bar": "missed, with a mean error in a change of 0.70 eV, against a bar of 0.35 and 1.42 for predicting no change", "least_change_taken_as_resolved": "0.95 eV"}}}, "known_limit": "Where our DFT code holds a lanthanide's 4f shell in the core, it uses pslibrary's PAW files with an added f projector. That projector was set by agreement with VASP, so a repeat in VASP isn't wholly independent. Our DFT code often warns that a k-mesh, which is shifted off Γ, lacks the crystal's symmetry. For 107 bulk crystals with that warning, the HSE06 gaps were within 0.1 eV of VASP's. Its effect on the slabs is untested.", "warnings": ["The 4f electrons of Lu are held in the core, as for a trivalent atom, by pslibrary's PAW files with an added f projector that was set by agreement with VASP.", "Nothing tests how far the two crystals would react in time, or whether this interface could be grown. Other faces, endings or oxygen contents can give very different values."], "caution": "Some of these results are doubtful; see the notes after them.", "substrate": {"formula": "NaHF2", "space_group": "R-3m", "lattice_lengths_A": [3.359, 3.359, 13.72], "face": "(01-12)", "cells_in_the_ending": 1, "outer_planes_before_relaxing": "F, NaH at 0.4 Å, F at 0.9 Å, F at 2.7 Å", "on_the_relaxed_bare_face": "each element's outermost atom lies at a depth of 0.0 Å for F, 0.4 Å for H and 0.5 Å for Na", "hse06_gap_eV": 9.41, "r2scan_rvv10_gap_without_spin_orbit_coupling_eV": 7.84, "spin_orbit_coupling_included": false, "bare_ionisation_energy_eV": 9.85, "bare_electron_affinity_eV": 0.44}, "film": {"formula": "LaLuO3", "space_group": "Pnma", "lattice_lengths_A": [5.956, 8.295, 5.778], "face": "(001)", "cells_in_the_ending": 1, "outer_planes_before_relaxing": "O₂, O at 0.5 Å, La₂Lu₂ at 1.1 Å, O at 1.8 Å", "on_the_relaxed_bare_face": "each element's outermost atom lies at a depth of 0.0 Å for O, 0.7 Å for La and 0.9 Å for Lu", "note": "The lattice lengths are the unstrained crystal's, and the bare levels the strained film's.", "hse06_gap_eV": 6.56, "r2scan_rvv10_gap_without_spin_orbit_coupling_eV": 5.11, "spin_orbit_coupling_included": true, "bare_ionisation_energy_eV": 6.01, "bare_electron_affinity_eV": -0.55}, "fit": "1 cell of LaLuO₃(001) on 3 of NaHF₂(01-12), with [100] along [20-2-1], in 50.1 Å² and 154 atoms; the film is strained by +2.8% and −1.4% in the plane and −0.5% along its normal", "values": {"valence_offset_eV": 4.85, "conduction_offset_eV": 1.99, "work_of_separation_J_per_m2": 1.03, "shortest_distance_across_A": 2.2, "interface_dipole_eV": 1.01, "alignment": "staggered (type II), with the lower conduction edge in NaHF₂ and the higher valence edge in LaLuO₃"}, "standard_errors": {}, "definitions": {"valence_offset_eV": "The film's valence edge less the substrate's.", "conduction_offset_eV": "The film's conduction edge less the substrate's.", "work_of_separation_J_per_m2": "The energy to part the interface into two relaxed slabs, with the film still strained.", "shortest_distance_across_A": "The shortest distance between an atom of the substrate and one of the film.", "interface_dipole_eV": "How far joining raises the film's levels against the substrate's, from where a common vacuum level puts them."}, "search": ["the learned potential PET-MAD, with D3's dispersion, relaxed 32 placings, and has a work of separation of 1.14 J/m² for this one", "NaHF₂ ends, before relaxing and in one cell of its face, in F, NaH at 0.4 Å, F at 0.9 Å, F at 2.7 Å", "LaLuO₃ ends, before relaxing and in one cell of its face, in O₂, O at 0.5 Å, La₂Lu₂ at 1.1 Å, O at 1.8 Å"], "other_endings": [], "bonding": "shortest distance across 2.20 Å (O–Na, the film's atom first); contacts within 1.17 times their covalent radii and 0.7 Å of both atoms' shortest: O–Na 6.0 per nm² at 2.20–2.28 Å, Lu–F 4.0 per nm² at 2.29–2.36 Å, La–F 4.0 per nm² at 2.61–2.89 Å", "structure": {"cell_A": [[3.359, 4.968, 0.0], [-6.718, 4.968, 0.0], [0.0, 0.0, 51.2]], "symbols": "F Na H F F Na H F F Na H F F Na H F F Na H F F Na H F F Na H F F Na H F F Na H F F Na H F F Na H F F Na H F F Na H F F Na H F F Na H F F Na H F F Na H F F Na H F F Na H F F Na H F F Na H F O O O La Lu Lu La O O O O O O La Lu Lu La O O O O O O La Lu Lu La O O O O O O La Lu Lu La O O O O O O La Lu Lu La O O O O O O La Lu Lu La O O O O O O La Lu Lu La O O O", "substrate_atoms": 84, "positions_from_the_learned_potential_A": [[-1.68, 6.55, 6.79], [-3.36, 2.96, 7.22], [-1.68, 5.53, 7.14], [-5.04, 4.42, 7.56], [-3.36, 2.78, 9.47], [-5.04, 4.23, 9.87], [-0.0, 6.71, 9.91], [-0.0, 5.66, 10.34], [-5.04, 3.95, 12.15], [-0.0, 5.39, 12.59], [-1.68, 7.88, 12.59], [-1.68, 6.83, 13.04], [-0.0, 5.09, 14.83], [-1.68, 6.53, 15.27], [-3.36, 4.04, 15.27], [-3.36, 7.97, 15.71], [-1.68, 6.23, 17.51], [-3.36, 2.7, 17.95], [-1.68, 5.18, 17.95], [-5.04, 4.13, 18.39], [0.02, 7.38, 20.28], [-5.03, 3.89, 20.66], [0.03, 6.38, 20.77], [-3.39, 5.35, 21.22], [-1.57, 8.52, 23.01], [-3.17, 4.98, 23.41], [-1.58, 7.62, 23.53], [-1.62, 6.52, 24.17], [-5.04, 6.55, 6.79], [-3.36, 7.92, 7.22], [-5.04, 5.53, 7.14], [1.68, 4.42, 7.56], [-3.36, 7.75, 9.47], [1.68, 4.23, 9.87], [-3.36, 6.71, 9.91], [-3.36, 5.66, 10.34], [1.68, 3.95, 12.15], [-3.36, 5.39, 12.59], [1.68, 2.91, 12.59], [-5.04, 6.83, 13.04], [-3.36, 5.09, 14.83], [-5.04, 6.53, 15.27], [-3.36, 9.01, 15.27], [0.0, 3.0, 15.71], [-5.04, 6.23, 17.51], [-3.36, 7.66, 17.95], [-5.04, 5.18, 17.95], [1.68, 4.13, 18.39], [-3.35, 7.4, 20.25], [1.68, 3.91, 20.63], [-3.38, 6.41, 20.72], [-0.0, 0.36, 21.21], [1.52, 2.98, 22.76], [0.25, 0.92, 23.34], [2.14, 3.32, 23.52], [-3.93, 8.82, 24.47], [-1.68, 1.58, 6.79], [-0.0, 2.96, 7.22], [1.68, 5.53, 7.14], [-1.68, 4.42, 7.56], [-0.0, 2.78, 9.47], [-1.68, 4.23, 9.87], [-0.0, 1.74, 9.91], [-0.0, 0.69, 10.34], [-1.68, 3.95, 12.15], [-0.0, 0.42, 12.59], [-1.68, 2.91, 12.59], [-1.68, 1.86, 13.04], [-0.0, 0.12, 14.83], [-1.68, 1.56, 15.27], [-0.0, 4.04, 15.27], [-3.36, 3.0, 15.71], [-1.68, 1.26, 17.51], [-0.0, 2.7, 17.95], [1.68, 5.18, 17.95], [-1.68, 4.13, 18.39], [-0.01, 2.41, 20.22], [-1.68, 3.96, 20.58], [-0.01, 1.42, 20.67], [0.03, 5.33, 21.27], [-1.6, 3.51, 22.75], [0.05, 4.86, 23.54], [-1.78, 2.6, 23.27], [-1.87, 1.56, 23.88], [2.78, 5.09, 44.41], [-0.26, 7.4, 44.36], [-3.1, 7.31, 43.92], [-1.48, 2.11, 43.65], [-1.56, 5.9, 43.51], [1.82, 3.4, 43.51], [-5.09, 4.33, 43.81], [-0.2, 4.2, 43.28], [-5.59, 6.44, 42.5], [-3.13, 4.64, 42.45], [2.52, 3.94, 41.64], [-1.32, 6.74, 41.62], [-1.82, 1.78, 41.41], [-3.55, 6.7, 40.85], [-3.35, 3.27, 40.74], [0.04, 0.77, 40.72], [0.19, 4.77, 40.59], [-4.86, 4.72, 40.03], [0.56, 2.57, 39.57], [-1.9, 4.36, 39.53], [2.29, 5.07, 38.94], [-0.21, 6.88, 39.0], [-3.18, 7.22, 38.51], [-1.49, 2.25, 37.93], [-1.66, 5.74, 37.83], [1.7, 3.25, 37.83], [-5.2, 4.26, 37.73], [-0.15, 4.25, 37.15], [-5.61, 6.41, 36.72], [-3.11, 4.6, 36.66], [-3.93, 8.89, 36.07], [-1.43, 7.08, 36.13], [-1.83, 1.77, 35.64], [-3.52, 6.74, 35.06], [-3.34, 3.25, 34.96], [0.02, 0.77, 34.96], [0.19, 4.73, 34.86], [-4.86, 4.73, 34.28], [0.61, 2.58, 33.85], [-1.89, 4.39, 33.79], [2.29, 5.07, 33.19], [-0.21, 6.88, 33.25], [-3.18, 7.22, 32.76], [-1.49, 2.25, 32.18], [-1.66, 5.74, 32.08], [1.7, 3.25, 32.08], [-5.2, 4.26, 31.98], [-0.15, 4.25, 31.4], [-5.61, 6.41, 30.97], [-3.11, 4.6, 30.91], [-3.91, 8.9, 30.34], [-1.44, 7.1, 30.39], [-1.83, 1.78, 29.91], [-3.52, 6.74, 29.29], [-3.34, 3.24, 29.2], [-0.0, 0.78, 29.2], [0.23, 4.75, 29.07], [-4.85, 4.75, 28.55], [0.7, 2.58, 28.18], [-1.9, 4.48, 28.15], [2.28, 5.04, 27.44], [-0.22, 6.84, 27.49], [-3.16, 7.21, 26.94], [-1.54, 2.25, 26.31], [-1.73, 5.62, 26.35], [1.63, 3.15, 26.34], [-5.23, 4.34, 26.3], [-0.17, 4.22, 25.77], [0.8, 1.39, 25.45], [-3.1, 4.17, 25.52]], "relaxed_positions_A": [[-1.68, 6.55, 6.79], [-3.36, 2.96, 7.22], [-1.68, 5.53, 7.14], [-5.04, 4.42, 7.56], [-3.36, 2.78, 9.47], [-5.04, 4.23, 9.87], [-0.0, 6.71, 9.91], [-0.0, 5.66, 10.34], [-5.04, 3.95, 12.15], [0.0, 5.39, 12.59], [-1.68, 7.88, 12.59], [-1.68, 6.83, 13.04], [0.0, 5.09, 14.83], [-1.68, 6.53, 15.27], [-3.36, 4.04, 15.27], [-3.36, 7.97, 15.71], [-1.68, 6.23, 17.51], [-3.36, 2.7, 17.95], [-1.68, 5.18, 17.95], [-5.04, 4.13, 18.39], [0.01, 7.37, 20.23], [-5.03, 3.86, 20.72], [0.03, 6.34, 20.74], [-3.38, 5.35, 21.19], [-1.57, 8.54, 23.01], [-3.19, 5.03, 23.44], [-1.56, 7.63, 23.55], [-1.59, 6.54, 24.18], [-5.04, 6.55, 6.79], [-3.36, 7.92, 7.22], [-5.04, 5.53, 7.14], [1.68, 4.42, 7.56], [-3.36, 7.75, 9.47], [1.68, 4.23, 9.87], [-3.36, 6.71, 9.91], [-3.36, 5.66, 10.34], [1.68, 3.95, 12.15], [-3.36, 5.39, 12.59], [1.68, 2.91, 12.59], [-5.04, 6.83, 13.04], [-3.36, 5.09, 14.83], [-5.04, 6.53, 15.27], [-3.36, 9.01, 15.27], [0.0, 3.0, 15.71], [-5.04, 6.23, 17.51], [-3.36, 7.66, 17.95], [-5.04, 5.18, 17.95], [1.68, 4.13, 18.39], [-3.34, 7.39, 20.2], [1.69, 3.86, 20.68], [-3.37, 6.38, 20.69], [-0.0, 0.36, 21.19], [1.51, 2.92, 22.73], [0.22, 0.88, 23.38], [2.11, 3.28, 23.52], [-3.99, 8.82, 24.45], [-1.68, 1.58, 6.79], [-0.0, 2.96, 7.22], [1.68, 5.53, 7.14], [-1.68, 4.42, 7.56], [-0.0, 2.78, 9.47], [-1.68, 4.23, 9.87], [-0.0, 1.74, 9.91], [-0.0, 0.69, 10.34], [-1.68, 3.95, 12.15], [0.0, 0.42, 12.59], [-1.68, 2.91, 12.59], [-1.68, 1.86, 13.04], [0.0, 0.12, 14.83], [-1.68, 1.56, 15.27], [0.0, 4.04, 15.27], [-3.36, 3.0, 15.71], [-1.68, 1.26, 17.51], [0.0, 2.7, 17.95], [1.68, 5.18, 17.95], [-1.68, 4.13, 18.39], [-0.01, 2.4, 20.18], [-1.67, 3.92, 20.61], [-0.01, 1.4, 20.66], [0.04, 5.33, 21.22], [-1.63, 3.54, 22.75], [0.04, 4.85, 23.58], [-1.81, 2.61, 23.28], [-1.88, 1.58, 23.85], [2.78, 5.09, 44.4], [-0.26, 7.4, 44.35], [-3.1, 7.31, 43.91], [-1.47, 2.11, 43.64], [-1.56, 5.9, 43.5], [1.82, 3.39, 43.5], [-5.09, 4.32, 43.8], [-0.2, 4.19, 43.28], [-5.59, 6.44, 42.49], [-3.13, 4.64, 42.44], [2.53, 3.94, 41.63], [-1.32, 6.74, 41.61], [-1.82, 1.77, 41.4], [-3.55, 6.7, 40.84], [-3.34, 3.26, 40.73], [0.04, 0.77, 40.72], [0.19, 4.76, 40.58], [-4.86, 4.71, 40.02], [0.56, 2.57, 39.56], [-1.89, 4.36, 39.52], [2.29, 5.07, 38.94], [-0.21, 6.88, 38.99], [-3.18, 7.21, 38.5], [-1.49, 2.25, 37.92], [-1.66, 5.73, 37.82], [1.7, 3.25, 37.83], [-5.2, 4.25, 37.73], [-0.15, 4.25, 37.15], [-5.61, 6.41, 36.71], [-3.11, 4.6, 36.66], [-3.93, 8.89, 36.06], [-1.43, 7.08, 36.12], [-1.83, 1.76, 35.63], [-3.51, 6.74, 35.05], [-3.34, 3.25, 34.95], [0.02, 0.77, 34.95], [0.2, 4.73, 34.85], [-4.85, 4.73, 34.27], [0.61, 2.58, 33.84], [-1.89, 4.39, 33.78], [2.29, 5.07, 33.19], [-0.21, 6.88, 33.24], [-3.18, 7.21, 32.75], [-1.49, 2.25, 32.17], [-1.66, 5.73, 32.07], [1.7, 3.25, 32.08], [-5.2, 4.25, 31.97], [-0.15, 4.25, 31.39], [-5.61, 6.41, 30.96], [-3.11, 4.6, 30.9], [-3.93, 8.9, 30.32], [-1.42, 7.07, 30.37], [-1.82, 1.79, 29.86], [-3.51, 6.74, 29.29], [-3.34, 3.24, 29.2], [0.0, 0.77, 29.21], [0.22, 4.73, 29.09], [-4.86, 4.73, 28.56], [0.67, 2.56, 28.13], [-1.91, 4.48, 28.12], [2.3, 5.02, 27.43], [-0.24, 6.87, 27.46], [-3.16, 7.2, 26.9], [-1.52, 2.25, 26.35], [-1.71, 5.62, 26.36], [1.64, 3.16, 26.34], [-5.21, 4.34, 26.32], [-0.15, 4.23, 25.76], [0.82, 1.4, 25.43], [-3.09, 4.2, 25.49]], "largest_force_eV_per_A": 0.035}, "notes_on_the_results": {"warnings": ["The joined cell has rearranged, moving an atom of F in NaHF₂ by 2.7 Å, and another search could end elsewhere."]}, "run_times": ["structure search with the learned potential PET-MAD and D3 (154 atoms): 495 s on 16 vCPUs (AMD EPYC).", "r²SCAN+rVV10 potentials and edges of a bulk crystal in our DFT code (4 atoms): 4 s on 16 vCPUs (AMD EPYC).", "HSE06 band edges of a bulk crystal in our DFT code (4 atoms): 9 s on 16 vCPUs (Intel Xeon).", "r²SCAN+rVV10 potentials and edges of a bulk crystal in our DFT code (20 atoms): 13 s on 16 vCPUs (AMD EPYC).", "HSE06 band edges of a bulk crystal in our DFT code (20 atoms): 108 s on 60 vCPUs (AMD EPYC).", "r²SCAN+rVV10 relaxation of a slab in our DFT code, 2 runs (70 to 154 atoms): 228 to 2,225 s each on 16 vCPUs (AMD EPYC, Intel Xeon).", "r²SCAN+rVV10 single point of a slab in our DFT code, 2 runs (70 to 154 atoms): 153 to 824 s each on 16 vCPUs (AMD EPYC).", "r²SCAN+rVV10 relaxation of a slab in our DFT code (84 atoms): 47 s on 16 vCPUs (AMD EPYC).", "r²SCAN+rVV10 single point of a slab in our DFT code (84 atoms): 33 s on 16 vCPUs (AMD EPYC)."]}